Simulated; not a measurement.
{"reaction": "MoO2Cl2 + GeH2 → MoO2(GeH2Cl)Cl", "what": "Insertion in the gas: GeH2 inserts into the Mo–Cl bond.", "about": "One reaction of two uncharged molecules in the gas. The first is a precursor for atomic layer or chemical vapour deposition, a fragment of one or the product of its earlier exchanges, and the other a co-reactant, etchant, by-product or radical that it may meet. Such reactions run where doses overlap, and are only analogues of those on a surface. The reaction was listed by rule, so the same pair may react faster in another way, and its molecules may never have been made. Each is taken as a monomer, though some, such as BH3 and many of Al's, dimerise. Formulas show which atoms are joined, and no multiple bonds.", "method": {"program": "PySCF 2.15.1, in Gaussian basis sets with density fitting. Elements beyond Kr have scalar-relativistic core potentials, and lighter ones no relativity.", "search": "The learned potential OrbMol-v2 searched each molecule's shapes, conformers and spins. It sought the path from random guesses with the bonds half made, and by drawing the free molecules together, and followed each saddle down on both sides. Isomers of one complex are taken to interconvert freely.", "structures": "The lowest few forms of each molecule and the lowest path's saddles were relaxed in ωB97X-D3(BJ), in def2-TZVP with def2-SVP on C and H. So were that path's intermediates, and the reactants' complex and the deepest one where the potential binds them by over 34 kJ/mol, in one whole spin. That functional also gave the harmonic vibrations (by finite differences), the dipoles, the Mayer bond orders and the Hirshfeld charges, whose free atoms are spherical, spin-restricted Hartree–Fock ones.", "energies": "Single points on those structures in def2-TZVPD, with no counterpoise correction. ωB97M-V is the main method, and each molecule has the spin that is lowest in it. Open shells are unrestricted, and so is a singlet saddle, pair's complex or molecule with a partly filled d shell, where ωB97X-D3(BJ) finds that lower. Those states were tested for stability only in that functional, from which the others start. The d⁰ molecules of Cr, Ru and Os were tested too, unless a doubt says otherwise, but are taken as open shells only where all four functionals prefer that by 8 kJ/mol or more, since exact exchange favours it. Other singlet molecules are restricted and untested. r²SCAN has no exact exchange, and usually puts barriers too low. Spin–orbit coupling is left out, but for the levels of free O, OH and halogen atoms, which are from separate first-order PBE0 runs in our DFT code.", "CCSD(T)": "On restricted Hartree–Fock orbitals with a frozen core, in def2-TZVPP, plus MP2's change on going to def2-QZVPP. It isn't extrapolated to a complete basis. Transition metals' outer s and p shells, and the d shells of Ga to Br and In to I, are correlated in these valence bases with no counterpoise correction, which overbinds their saddles and complexes (by up to 26 kJ/mol, or 39%, in a few tests in MP2).", "thermal_terms": "Ideal gases at 1 bar, of rigid rotors with unscaled harmonic vibrations, each in one conformer. The entropy of modes under about 100 cm⁻¹ is damped by Grimme's formula. All the methods share these terms.", "rates": "Transition-state theory from the free reactants over each saddle, with Eckart's tunnelling. That is in series with their meeting, as hard spheres 5 Å across, and with the products' parting, by detailed balance with such a meeting (or for a single product, with its falling apart at kT/h). They're forward rates, in the limit of high pressure, with any complex in a steady state. An error of 10 kJ/mol changes one eightfold at 300 °C. The shared entropies' error can be tenfold too, and isn't in the spread."}, "known_errors": ["Against measurements on small molecules, ωB97M-V missed three of our five marks. Its reaction enthalpies are off by 7 kJ/mol on average (8%) in 27 cases with no transition metal, which passed, and by 20 (24%) in 14 with one, which missed. Its 16 rates of abstraction are off threefold on average, which passed. Its 12 other rates are off twentyfold, and their changes between like cases by 106%, which missed. The worst are its only two of transition metals: Ti(NMe2)4 with NH3 is ten million times too slow, for no known reason, and Fe(CO)4 with H2, which changes spin, 20,000 times too fast. Its 20 activation energies are off by 7 kJ/mol (42%), which missed. In that order CCSD(T), which lacks that Ti case, is off by 6%, 16%, elevenfold, eightfold and 21%. Four more cases have no calculated rate. Nearly all the rates are of silanes and germanes, and none is of Mo, W, Ru, Rh or Ir, nor of an exchange between centres, a silylation, an addition to an oxo or a transfer of O.", "In 47 random cases with a rate, most of them small, a separate search from other random starts gave one over ten times higher in 1 (2%), by 300,000 times, and over ten times lower in 2.", "DFT refines only the potential's lowest saddle for a stage, unless that fails. "], "molecules": {"MoO2Cl2": {"spin": "singlet", "reacting_bonds": ["Mo–Cl 2.24 Å, order 1.00"], "charges_e": ["Mo +0.89"], "dipole_D": 1.02, "symmetry_number": 2}, "GeH2": {"spin": "singlet", "dipole_D": 0.05, "symmetry_number": 2}, "MoO2(GeH2Cl)Cl": {"spin": "singlet", "reacting_bonds": ["Mo–Ge 2.57 Å, order 0.89", "Ge–Cl 2.16 Å, order 1.00"], "charges_e": ["Mo +0.78", "Ge +0.21"], "dipole_D": 1.61, "symmetry_number": 1}}, "the_parted_bond_in_the_product": "Mo–Cl 3.62 Å, order 0.06", "reaction_enthalpy_at_298_K_kJ_mol": {"ωB97M-V": -130.9, "PW6B95-D3(BJ)": -131.9, "PBE0-D3(BJ)": -144.3, "r²SCAN-D4": -138.4, "CCSD(T)": -136.1, "range": "13.4 kJ/mol, 10% of their mean size", "signs": "agree"}, "of_which_zero_point_kJ_mol": 13.2, "reaction_entropy_at_298_K_J_mol_K": -141.7, "ωB97M-V_reaction_free_energy_at_1_bar_kJ_mol": {"100 °C": -77.2, "200 °C": -61.9, "300 °C": -46.5, "400 °C": -31.2}, "paths": [{"whole_spin": "singlet", "tries": 64, "path": "The lowest found. A lower one may exist.", "stages": [{"no_barrier": "On the potential the free reactants can fall together into an intermediate with both the old and the new bonds with no barrier. ωB97X-D3(BJ) single points at 17 places on that approach, from +0 to -178 kJ/mol over those molecules in their lowest spins, show none over 4 kJ/mol, though one between two of them wouldn't show, and that functional and basis tend to bind more than ωB97M-V does."}, {"saddle_between": "an intermediate with both the old and the new bonds and the product, by descents in DFT", "imaginary_mode_cm-1": "50i", "enthalpy_over_the_free_reactants_at_298_K_kJ_mol": {"ωB97M-V": -127.0, "PW6B95-D3(BJ)": -130.4, "PBE0-D3(BJ)": -140.4, "r²SCAN-D4": -136.5, "CCSD(T)": -132.7, "range": "13.4 kJ/mol, 10% of their mean size", "signs": "agree"}, "of_which_zero_point_kJ_mol": 13.2, "entropy_at_298_K_J_mol_K": -160.9, "parting": ["Mo–Cl 3.04 Å, order 0.21"], "forming": ["Mo–Ge 2.54 Å, order 0.90", "Ge–Cl 2.20 Å, order 0.89"], "charge_on_the_first_reactants_atoms_e": -0.17, "structure_Å": "Mo 0.00 0.00 0.00; Cl -0.47 2.09 0.72; Cl -2.99 -0.41 0.35; O -0.09 -0.24 -1.64; O 1.54 -0.40 0.49; Ge -1.46 -1.92 0.79; H -1.74 -3.14 -0.09; H -1.58 -2.25 2.28"}], "lowest_complexes_found": [{"what": "an intermediate with both the old and the new bonds", "enthalpy_over_the_free_reactants_at_298_K_kJ_mol": {"ωB97M-V": -127.5, "PW6B95-D3(BJ)": -132.7, "PBE0-D3(BJ)": -141.1, "r²SCAN-D4": -137.2, "range": "13.6 kJ/mol, 10% of their mean size", "signs": "agree"}, "entropy_at_298_K_J_mol_K": -156.1, "parting": ["Mo–Cl 2.60 Å, order 0.48"], "forming": ["Mo–Ge 2.54 Å, order 0.85", "Ge–Cl 2.26 Å, order 0.72"], "charge_on_the_first_reactants_atoms_e": -0.19}, {"what": "the reactants' complex", "enthalpy_over_the_free_reactants_at_298_K_kJ_mol": {"ωB97M-V": -80.2, "PW6B95-D3(BJ)": -96.1, "PBE0-D3(BJ)": -96.4, "r²SCAN-D4": -102.7, "range": "22.5 kJ/mol, 24% of their mean size", "signs": "agree"}, "entropy_at_298_K_J_mol_K": -156.3, "parting": ["Mo–Cl 2.30 Å, order 1.02"], "forming": ["Mo–Ge 2.75 Å, order 0.42", "Ge–Cl 3.81 Å, order 0.00"], "other_bonds_between_the_two": ["Mo–H 1.89 Å, order 0.50", "O–Ge 1.94 Å, order 0.61"], "charge_on_the_first_reactants_atoms_e": -0.12}]}], "rates": {"°C": [100, 200, 300, 400], "log10_rate_constant_cm3_per_molecule_and_s": {"ωB97M-V": [-9.5, -9.5, -9.4, -9.4], "PW6B95-D3(BJ)": [-9.5, -9.5, -9.4, -9.4], "PBE0-D3(BJ)": [-9.5, -9.5, -9.4, -9.4], "r²SCAN-D4": [-9.5, -9.5, -9.4, -9.4], "CCSD(T)": [-9.5, -9.5, -9.4, -9.4], "range": [0.0, 0.0, 0.0, 0.0]}, "ωB97M-V_log10_chance_per_collision": [0.0, 0.0, 0.0, 0.0], "ωB97M-V_limited_at_300_°C_by": "the reactants' meeting, so this is only a ceiling, and the need to line up can make the real rate far lower", "ωB97M-V_tunnelling_factor_at_the_highest_saddle": [1.0, 1.0, 1.0, 1.0]}, "doubts": ["A single product has to lose its energy in collisions, so at a reactor's low pressure the rate can be far lower, or the product may fall apart in another way.", "Some of these results are doubtful; see the notes after them."], "notes_on_the_results": {"doubts": ["Its highest saddle lies below the free reactants in electronic energy, where transition-state theory overstates the rate."]}, "run_times": ["search over shapes, conformers and spins, with the learned potential OrbMol-v2, 3 runs (3 to 8 atoms): 9 to 33 s each on 4 vCPUs (AMD EPYC, Intel Xeon).", "ωB97X-D3(BJ) relaxations and vibrations, and single points in four functionals, in PySCF, 3 runs (5 to 8 atoms): 182 to 862 s each on 8 vCPUs (AMD EPYC, Intel Xeon).", "ωB97X-D3(BJ) relaxations and vibrations, and single points in four functionals, in PySCF (3 atoms): 19 s on 4 vCPUs (AMD EPYC).", "search for a reaction's path, with the learned potential OrbMol-v2 (8 atoms): 101 s on 16 vCPUs (Intel Xeon).", "ωB97X-D3(BJ) single points along a path, in PySCF (8 atoms): 224 s on 8 vCPUs (AMD EPYC).", "ωB97X-D3(BJ) saddle search and vibrations, and single points in four functionals, in PySCF (8 atoms): 2,093 s on 8 vCPUs (AMD EPYC).", "ωB97X-D3(BJ) relaxation of a complex, its vibrations, and single points in four functionals, in PySCF, 2 runs (8 atoms): 794 to 975 s each on 8 vCPUs (AMD EPYC).", "CCSD(T) in a triple-zeta basis, and MP2 in that and a quadruple-zeta one, in PySCF, 2 runs (8 atoms): 1,579 to 2,161 s each on 16 vCPUs (AMD EPYC, Intel Xeon).", "CCSD(T) in a triple-zeta basis, and MP2 in that and a quadruple-zeta one, in PySCF (5 atoms): 304 s on 8 vCPUs (AMD EPYC).", "CCSD(T) in a triple-zeta basis, and MP2 in that and a quadruple-zeta one, in PySCF (3 atoms): 7 s on 4 vCPUs (AMD EPYC).", "search for forms with a further donor on the metal, with the learned potential OrbMol-v2 (8 atoms): 28 s on 8 vCPUs (AMD EPYC)."]}